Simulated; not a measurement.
{"reaction": "NiCl2 + Si(CH3)3(N(CH3)2) → Ni(N(CH3)2)Cl + SiCl(CH3)3", "what": "Exchange of ligands in the gas: Cl on Ni changes places with N(CH3)2 on the Si of Si(CH3)3(N(CH3)2).", "about": "One reaction of two uncharged molecules in the gas. The first is a precursor for atomic layer or chemical vapour deposition, a fragment of one or the product of its earlier exchanges, and the other a co-reactant, etchant, by-product or radical that it may meet. Such reactions run where doses overlap, and are only analogues of those on a surface. The reaction was listed by rule, so the same pair may react faster in another way, and its molecules may never have been made. Each is taken as a monomer, though some, such as BH3 and many of Al's, dimerise. Formulas show which atoms are joined, and no multiple bonds.", "method": {"program": "PySCF 2.15.1, in Gaussian basis sets with density fitting. Elements beyond Kr have scalar-relativistic core potentials, and lighter ones no relativity.", "search": "The learned potential OrbMol-v2 searched each molecule's shapes, conformers and spins. It sought the path from random guesses with the bonds half made, and by drawing the free molecules together, and followed each saddle down on both sides. Isomers of one complex are taken to interconvert freely.", "structures": "The lowest few forms of each molecule and the lowest path's saddles were relaxed in ωB97X-D3(BJ), in def2-TZVP with def2-SVP on C and H. So were that path's intermediates, and the reactants' complex and the deepest one where the potential binds them by over 34 kJ/mol, in one whole spin. That functional also gave the harmonic vibrations (by finite differences), the dipoles, the Mayer bond orders and the Hirshfeld charges, whose free atoms are spherical, spin-restricted Hartree–Fock ones.", "energies": "Single points on those structures in def2-TZVPD, with no counterpoise correction. ωB97M-V is the main method, and each molecule has the spin that is lowest in it. Open shells are unrestricted, and so is a singlet saddle, pair's complex or molecule with a partly filled d shell, where ωB97X-D3(BJ) finds that lower. Those states were tested for stability only in that functional, from which the others start. The d⁰ molecules of Cr, Ru and Os were tested too, unless a doubt says otherwise, but are taken as open shells only where all four functionals prefer that by 8 kJ/mol or more, since exact exchange favours it. Other singlet molecules are restricted and untested. r²SCAN has no exact exchange, and usually puts barriers too low. Spin–orbit coupling is left out, but for the levels of free O, OH and halogen atoms, which are from separate first-order PBE0 runs in our DFT code.", "CCSD(T)": "On restricted Hartree–Fock orbitals with a frozen core, in def2-TZVPP, plus MP2's change on going to def2-QZVPP. It isn't extrapolated to a complete basis. Transition metals' outer s and p shells, and the d shells of Ga to Br and In to I, are correlated in these valence bases with no counterpoise correction, which overbinds their saddles and complexes (by up to 26 kJ/mol, or 39%, in a few tests in MP2).", "thermal_terms": "Ideal gases at 1 bar, of rigid rotors with unscaled harmonic vibrations, each in one conformer. The entropy of modes under about 100 cm⁻¹ is damped by Grimme's formula. All the methods share these terms.", "rates": "Transition-state theory from the free reactants over each saddle, with Eckart's tunnelling. That is in series with their meeting, as hard spheres 5 Å across, and with the products' parting, by detailed balance with such a meeting (or for a single product, with its falling apart at kT/h). They're forward rates, in the limit of high pressure, with any complex in a steady state. An error of 10 kJ/mol changes one eightfold at 300 °C. The shared entropies' error can be tenfold too, and isn't in the spread."}, "known_errors": ["Against measurements on small molecules, ωB97M-V missed three of our five marks. Its reaction enthalpies are off by 7 kJ/mol on average (8%) in 27 cases with no transition metal, which passed, and by 20 (24%) in 14 with one, which missed. Its 16 rates of abstraction are off threefold on average, which passed. Its 12 other rates are off twentyfold, and their changes between like cases by 106%, which missed. The worst are its only two of transition metals: Ti(NMe2)4 with NH3 is ten million times too slow, for no known reason, and Fe(CO)4 with H2, which changes spin, 20,000 times too fast. Its 20 activation energies are off by 7 kJ/mol (42%), which missed. In that order CCSD(T), which lacks that Ti case, is off by 6%, 16%, elevenfold, eightfold and 21%. Four more cases have no calculated rate. Nearly all the rates are of silanes and germanes, and none is of Mo, W, Ru, Rh or Ir, nor of an exchange between centres, a silylation, an addition to an oxo or a transfer of O.", "In 47 random cases with a rate, most of them small, a separate search from other random starts gave one over ten times higher in 1 (2%), by 300,000 times, and over ten times lower in 2.", "DFT refines only the potential's lowest saddle for a stage, unless that fails. "], "molecules": {"NiCl2": {"spin": "triplet", "reacting_bonds": ["Ni–Cl 2.07 Å, order 1.15"], "charges_e": ["Ni +0.41"], "dipole_D": 0.01, "symmetry_number": 2}, "Si(CH3)3(N(CH3)2)": {"spin": "singlet", "reacting_bonds": ["Si–N 1.74 Å, order 1.07"], "charges_e": ["Si +0.41"], "dipole_D": 0.31, "symmetry_number": 1}, "Ni(N(CH3)2)Cl": {"spin": "triplet", "other_spins_over_it_kJ_mol": {"singlet, as one determinant that mixes spins (⟨S²⟩ is 1.01 in ωB97M-V), so the pure spin's gap can be twice this": {"ωB97M-V": 38.3, "PW6B95-D3(BJ)": 32.3, "PBE0-D3(BJ)": 34.3, "r²SCAN-D4": 35.0}}, "reacting_bonds": ["Ni–N 1.77 Å, order 1.07"], "charges_e": ["Ni +0.34"], "dipole_D": 5.41, "symmetry_number": 2}, "SiCl(CH3)3": {"spin": "singlet", "reacting_bonds": ["Si–Cl 2.08 Å, order 1.09"], "charges_e": ["Si +0.39"], "dipole_D": 2.32, "symmetry_number": 3}}, "reaction_enthalpy_at_298_K_kJ_mol": {"ωB97M-V": 4.9, "PW6B95-D3(BJ)": -4.1, "PBE0-D3(BJ)": -7.1, "r²SCAN-D4": -10.4, "CCSD(T)": 1.4, "range": "15.3 kJ/mol, of values near zero", "signs": "differ"}, "of_which_zero_point_kJ_mol": -1.9, "reaction_entropy_at_298_K_J_mol_K": 12.6, "ωB97M-V_reaction_free_energy_at_1_bar_kJ_mol": {"100 °C": -0.1, "200 °C": -1.9, "300 °C": -3.8, "400 °C": -5.7}, "paths": [{"whole_spin": "triplet", "tries": 128, "path": "The lowest found. A lower one may exist.", "stages": [{"saddle_between": "the reactants' complex and the products' complex, by descents on the potential, whose saddle is like this one", "imaginary_mode_cm-1": "161i", "enthalpy_over_the_free_reactants_at_298_K_kJ_mol": {"ωB97M-V": 24.7, "PW6B95-D3(BJ)": 17.9, "PBE0-D3(BJ)": 18.9, "r²SCAN-D4": 13.5, "range": "11.2 kJ/mol, 60% of their mean size", "signs": "agree"}, "of_which_zero_point_kJ_mol": 6.0, "entropy_at_298_K_J_mol_K": -184.5, "parting": ["Ni–Cl 2.31 Å, order 0.50", "Si–N 2.35 Å, order 0.34"], "forming": ["Ni–N 1.88 Å, order 0.73", "Si–Cl 2.25 Å, order 0.73"], "charge_on_the_first_reactants_atoms_e": -0.07, "spin_on_them": 1.79, "structure_Å": "Ni 0.00 0.00 0.00; Cl -0.63 1.83 -0.85; Cl -0.14 -2.12 -0.90; C 0.56 -0.11 2.75; H 1.49 0.38 2.44; H 0.80 -0.76 3.62; H -0.13 0.67 3.11; N -0.02 -0.89 1.66; C -1.36 -1.34 2.04; H -2.05 -0.49 2.17; H -1.78 -2.00 1.26; H -1.33 -1.90 2.99; Si 1.27 -2.64 0.78; C 1.95 -4.08 -0.25; H 2.80 -4.54 0.29; H 1.19 -4.87 -0.41; H 2.31 -3.75 -1.24; C 2.71 -1.44 0.83; H 2.50 -0.47 0.35; H 3.01 -1.24 1.87; H 3.57 -1.88 0.30; C 0.75 -3.56 2.32; H -0.23 -4.04 2.17; H 1.48 -4.37 2.49; H 0.69 -2.94 3.22"}], "lowest_complexes_found": [{"what": "the reactants' complex", "enthalpy_over_the_free_reactants_at_298_K_kJ_mol": {"ωB97M-V": -135.1, "PW6B95-D3(BJ)": -129.7, "PBE0-D3(BJ)": -132.3, "r²SCAN-D4": -132.2, "range": "5.4 kJ/mol, 4% of their mean size", "signs": "agree"}, "entropy_at_298_K_J_mol_K": -173.2, "parting": ["Ni–Cl 2.15 Å, order 0.93", "Si–N 1.82 Å, order 0.78"], "forming": ["Ni–N 2.04 Å, order 0.49", "Si–Cl 3.84 Å, order 0.00"], "charge_on_the_first_reactants_atoms_e": -0.26, "spin_on_them": 1.91}]}], "rates": {"°C": [100, 200, 300, 400], "log10_rate_constant_cm3_per_molecule_and_s": {"ωB97M-V": [-19.5, -18.6, -17.9, -17.5], "PW6B95-D3(BJ)": [-18.5, -17.8, -17.3, -16.9], "PBE0-D3(BJ)": [-18.7, -17.9, -17.4, -17.0], "r²SCAN-D4": [-17.9, -17.3, -16.9, -16.6], "range": [1.6, 1.3, 1.0, 0.9]}, "ωB97M-V_log10_chance_per_collision": [-9.9, -9.1, -8.5, -8.0], "ωB97M-V_limited_at_300_°C_by": "a saddle", "ωB97M-V_tunnelling_factor_at_the_highest_saddle": [1.0, 1.0, 1.0, 1.0]}, "doubts": ["Some of these results are doubtful; see the notes after them."], "notes_on_the_results": {"doubts": ["CCSD(T) is unsure for Ni(N(CH3)2)Cl, whose T1 diagnostic is 0.050.", "At 100 °C and 1 bar a complex's free energy in ωB97M-V is 70 kJ/mol under both the free reactants' and the products'. So once collisions have cooled it the pair can be held there, and the products may come far more slowly than this rate, which counts only free reactants."]}, "run_times": ["search over shapes, conformers and spins, with the learned potential OrbMol-v2, 4 runs (3 to 22 atoms): 12 to 74 s each on 4 vCPUs (AMD EPYC, Intel Xeon).", "ωB97X-D3(BJ) relaxations and vibrations, and single points in four functionals, in PySCF (3 atoms): 596 s on 16 vCPUs (AMD EPYC).", "ωB97X-D3(BJ) relaxations and vibrations, and single points in four functionals, in PySCF, 3 runs (11 to 22 atoms): 279 to 1,556 s each on 8 vCPUs (AMD EPYC, Intel Xeon).", "search for a reaction's path, with the learned potential OrbMol-v2, 2 runs (25 atoms): 1,027 to 1,055 s each on 16 vCPUs (AMD EPYC).", "ωB97X-D3(BJ) saddle search and vibrations, and single points in four functionals, in PySCF (25 atoms): 8,003 s on 16 vCPUs (AMD EPYC).", "ωB97X-D3(BJ) relaxation of a complex, its vibrations, and single points in four functionals, in PySCF (25 atoms): 7,375 s on 16 vCPUs (AMD EPYC).", "CCSD(T) in a triple-zeta basis, and MP2 in that and a quadruple-zeta one, in PySCF (3 atoms): 410 s on 8 vCPUs (AMD EPYC).", "CCSD(T) in a triple-zeta basis, and MP2 in that and a quadruple-zeta one, in PySCF (22 atoms): 2,165 s on 32 vCPUs (AMD EPYC).", "CCSD(T) in a triple-zeta basis, and MP2 in that and a quadruple-zeta one, in PySCF, 2 runs (11 to 14 atoms): 504 to 6,488 s each on 16 vCPUs (AMD EPYC)."]}